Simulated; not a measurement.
{"series": "Adsorption of the hydrogen halides on Si₀.₅Ge₀.₅(100)-(2×1), with one Cl on each dimer atom, beyond DFT", "what_changes": "the halogen", "about": "These values are gathered from the members' own records, and the series may have further members that aren't given here. A pair of members is compared in the methods that have both. The methods disagree on it if two put it in opposite orders, each by more than any stated margin, and it's otherwise too close to tell if one is within that margin. Signs are counted likewise. A percentage is null where the mean size is within the margin. Agreement between methods doesn't show that they're right.", "quantities": [{"quantity": "adsorption energy, in eV", "methods_and_checks": ["Plane-wave PAW DFT, with one adsorbate in a periodic slab's cell. A learned potential proposed the poses, r²SCAN+rVV10 relaxed the best, and the other functionals took its lowest structure, which they relaxed again on metals and left as it was elsewhere, so another form may be lower in them. Each value is for the lowest structure found in which the adsorbate stays whole, counted from the clean slab and the free adsorbate, and is negative for binding. A member that reacted in every start, or in effect in its lowest structure, is missing. Reactions weren't searched for and no barrier was calculated, so a member with no remark on a lower product may be only metastable too. Members can also differ in their cell, as each one's coverage shows, and unlike surfaces in their slab's thickness and in how fully they're ended. The methods beyond DFT are single points on r²SCAN+rVV10's structures. The RPA takes the whole slab and PBEsol's orbitals, and rSE adds renormalised single excitations. A CCSD(T)-corrected value is RPA+rSE's on the slab, or failing that r²SCAN+rVV10's, plus CCSD(T)'s difference from it on a capped cluster."], "members": [{"member": "HF", "note": "0.8 per nm²; hydrogen-bonded, reaching below the outermost atoms; in r²SCAN+rVV10 its class is unchecked against measurements; in RPA+rSE its class is unchecked against measurements; a value beyond DFT has a doubt", "RPA+rSE": -0.39, "RPA": -0.21, "r²SCAN+rVV10": -0.41, "rev-vdW-DF2": -0.32, "RPBE-D3": -0.19, "HSE06-D3": -0.28, "ωB97M-V": -0.4}, {"member": "HCl", "note": "0.8 per nm²; hydrogen-bonded; in r²SCAN+rVV10 its class is unchecked against measurements; in RPA+rSE its class is unchecked against measurements", "RPA+rSE": -0.16, "RPA": -0.12, "r²SCAN+rVV10": -0.17, "rev-vdW-DF2": -0.14, "RPBE-D3": -0.15, "HSE06-D3": -0.17, "ωB97M-V": -0.16}], "agreement": {"margin": 0.05, "all methods": {"on_each_member's_sign": {"agree": 2, "disagree": 0}, "on_each_pair's_order": {"agree": 0, "disagree": 0, "too_close_to_tell": 1}}, "RPA against RPA+rSE": {"on_each_member's_sign": {"agree": 2, "disagree": 0}, "on_each_pair's_order": {"agree": 1, "disagree": 0}, "mean_difference": 0.11, "mean_absolute_difference_as_percent_of_the_mean_size": 40.0, "mean_absolute_difference_in_changes_between_members_as_percent_of_their_mean_size": 60.9}, "r²SCAN+rVV10 against RPA+rSE": {"on_each_member's_sign": {"agree": 2, "disagree": 0}, "on_each_pair's_order": {"agree": 1, "disagree": 0}, "mean_difference": -0.015, "mean_absolute_difference_as_percent_of_the_mean_size": 5.5, "mean_absolute_difference_in_changes_between_members_as_percent_of_their_mean_size": 4.3}, "rev-vdW-DF2 against RPA+rSE": {"on_each_member's_sign": {"agree": 2, "disagree": 0}, "on_each_pair's_order": {"agree": 1, "disagree": 0}, "mean_difference": 0.045, "mean_absolute_difference_as_percent_of_the_mean_size": 16.4, "mean_absolute_difference_in_changes_between_members_as_percent_of_their_mean_size": 21.7}, "RPBE-D3 against RPA+rSE": {"on_each_member's_sign": {"agree": 2, "disagree": 0}, "on_each_pair's_order": {"agree": 0, "disagree": 0, "too_close_to_tell": 1}, "mean_difference": 0.105, "mean_absolute_difference_as_percent_of_the_mean_size": 38.2, "mean_absolute_difference_in_changes_between_members_as_percent_of_their_mean_size": 82.6}, "HSE06-D3 against RPA+rSE": {"on_each_member's_sign": {"agree": 2, "disagree": 0}, "on_each_pair's_order": {"agree": 1, "disagree": 0}, "mean_difference": 0.05, "mean_absolute_difference_as_percent_of_the_mean_size": 21.8, "mean_absolute_difference_in_changes_between_members_as_percent_of_their_mean_size": 52.2}, "ωB97M-V against RPA+rSE": {"on_each_member's_sign": {"agree": 2, "disagree": 0}, "on_each_pair's_order": {"agree": 1, "disagree": 0}, "mean_difference": -0.005, "mean_absolute_difference_as_percent_of_the_mean_size": 1.8, "mean_absolute_difference_in_changes_between_members_as_percent_of_their_mean_size": 4.3}}}]}